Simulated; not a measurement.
{"series": "Thermal ALD on NiSi₂(111) from Ni(acac)2", "what_changes": "the co-reactant", "about": "These values are gathered from the members' own records, and the series may have further members that aren't given here. A pair of members is compared in the methods that have both. The methods disagree on it if two put it in opposite orders, each by more than any stated margin, and it's otherwise too close to tell if one is within that margin. Signs are counted likewise. A percentage is null where the mean size is within the margin. Agreement between methods doesn't show that they're right.", "quantities": [{"quantity": "the width of the film's window of self-limited growth up to 400 °C, in K (25 for each temperature in it)", "methods_and_checks": ["Our own mean-field simulations of thermal ALD on one face of the film, every 25 °C from 50 to 650 °C, with rate constants from plane-wave DFT: rev-vdW-DF2's structures and vibrations, and each functional's single points. Doses are 10 Pa of the precursor for 2 s and 100 Pa of each co-reactant for 10 s. optB88-vdW is close kin to rev-vdW-DF2, and RPBE has no dispersion, which can give a molecule a false barrier to landing. The model has only the film's own surface and buries free carbon only where a quantity says so, so it can miss the decomposition that ends a real window. It assumes that by-products never return, so that an uphill cycle can run, that a dose of Si or B limits itself, and that just one layer of a compound film can react in a cycle, and mixes freely. It also assumes that H and a co-reactant's own species don't crowd the precursor's, though in DFT's layers they do. Many windows rest on that, so a note gives rev-vdW-DF2's value with shared crowding where it differs. Each cycle has its own list of steps, whose choice can change a carbon-bearing precursor's growth hundreds of times, and decide whether there is any. A full layer can jam, since a step's products need their whole size in it, which can give a false lack of growth. Growth can be very sensitive to those sizes: making one residue 7% smaller cut one cycle's a hundredfold, and giving fragments that differ only in H their own sizes, in place of one, moved some onsets by over 200 K, in several functionals alike. Growth counts as the film's where it's near its composition, the precursor doesn't go on depositing with its residues, and no one foreign solid stays favoured, with over one atom a nm² of its foreign elements on the face, through all the doses (in unlimited growth, the precursor's) of the last cycle, or of most of the last ones where they swing. One usually is after some dose, so a real film may be impure. Growth doesn't count as self-limited where a longer dose of the precursor, or of a co-reactant with Al or Zn, was found to raise the deposit steeply, to several layers. All four functionals put every checked deposition from a halide, a carbonyl or RuO4 too far uphill, by about half of its enthalpy's mean size, so a lack of growth, or etching, may be false even where they agree. This model missed our pass mark against published processes (70% of each outcome right, and temperatures within 50 K, better than guessing their median and 75% in order). So did an earlier version, whose cases guided its changes. It ran at its own doses, on flat faces, and is fitted to no case, but wasn't built blind to any. Growth counted, self-limited or not, at any temperature that the paper tried, unless one foreign solid stayed favoured. The figures are rev-vdW-DF2's. Its new cases are too few for a pass. Of 6 processes that grew the metal, it grew it in 3, but all of those are just old cases with one more dose. In 6 that grew an oxide or a nitride, it grew no metal, but nothing else either. For 7 precursors, its temperatures of decomposition were a mean 219 K from the published ones (42% of the absolute temperature; +162 K with its sign), or 120 K (23%; +40 K) if their carbon can become graphite, against 85 K for guessing their median. Many of the published ones are only upper bounds, and one is disputed. On the old cases, which are no test of the changes, it grew the metal in 19 of the 24 that did (RPBE in 4, and rev-vdW-DF2 in 2 if every adsorbate crowds every other), and wrongly in 3 of the 11 that didn't. It was off by 78 K (16%; +58 K) in 18 lowest reported temperatures of growth, against 47 K for guessing, and by 267 K (50%; +255 K) in 8 of decomposition, or 126 K (24%; +37 K) with graphite, against 86 K. Temperatures outside 50 to 650 °C count as those ends, and without graphite 9 of the 15 precursors didn't decompose below 650 °C. Most of the processes that grew the metal burn the ligands of Ru, Rh or Ir, and none confirms the model's growth from a chloride, or of a silicide or an aluminide. The model also missed our pass mark on published processes for Co, Cu, Ni, Pt, W and four nitrides, with no silicide or aluminide among them. They were listed beforehand, but the model was then changed after runs on closely related cycles, and a few weren't calculated. In rev-vdW-DF2 it grew the metal in 13 of 15 that did (7 if every adsorbate crowds every other, and 4 in RPBE), though two of those were only a Cu precursor's own decomposition. The count stayed at 13 until more of nitrogen's steps were added, which made it 14, but that came after these results had been seen, so the gain is no test. It grew the metal in just 2 of 12 more that had been set aside as poorer tests. It grew a conducting nitride in 2 of 10 that did, and only from 450 °C. Of 28 that gave an oxide, another nitride or nothing, it wrongly grew the conductor in 11 (4 with that crowding), and nothing in 14. With O₂ or O₃ as the only co-reactant, all 12 processes of Co, Cu, Ni and W really gave oxides, but it gave the metal in 7. It was off by a mean 122 K (23% of the absolute temperature; +89 K with its sign) in 11 lowest reported temperatures of growth, most of all on the nitrides, against 79 K for guessing their median. In 11 temperatures of decomposition, many only bounds and none on Cu or Ni, it was off by 264 K (51%; +264 K), or 135 K (26%; +84 K) with graphite, against 66 K. Those figures count as 650 °C the 2 that didn't grow below that, and the 7 that didn't decompose (1 with graphite)."], "members": [{"member": "Si2Cl6 and then H2", "note": "The precursor's carbon has no sink in the model's main runs, so any that stays shuts the face, and limits the growth by assumption. A lack of deposition by the precursor alone, or a window's upper end, is therefore no sign that it's stable. In the other limit, if its carbon can also become graphite with no barrier, which may be too easy, the precursor alone still stops up to 650 °C in rev-vdW-DF2. Other residues, or fragments that don't reach bare C, can still shut the face, so that is no sign of stability either. Near or below the simulated amounts of O*, DFT's layers rebuild the face or react, so their saturation is unsure, and a real face may go on reacting.", "rev-vdW-DF2": 0.0, "r²SCAN+rVV10": 0.0, "optB88-vdW": 0.0, "RPBE": 0.0}, {"member": "Si2H6", "note": "The precursor's carbon has no sink in the model's main runs, so any that stays shuts the face, and limits the growth by assumption. A lack of deposition by the precursor alone, or a window's upper end, is therefore no sign that it's stable. In the other limit, if its carbon can also become graphite with no barrier, which may be too easy, the precursor alone still stops up to 650 °C in rev-vdW-DF2. Other residues, or fragments that don't reach bare C, can still shut the face, so that is no sign of stability either. Near or below the simulated amounts of O*, DFT's layers rebuild the face or react, so their saturation is unsure, and a real face may go on reacting.", "rev-vdW-DF2": 0.0, "r²SCAN+rVV10": 0.0, "optB88-vdW": 0.0, "RPBE": 0.0}, {"member": "Si3H8", "note": "The precursor's carbon has no sink in the model's main runs, so any that stays shuts the face, and limits the growth by assumption. A lack of deposition by the precursor alone, or a window's upper end, is therefore no sign that it's stable. In the other limit, if its carbon can also become graphite with no barrier, which may be too easy, the precursor alone still stops up to 650 °C in rev-vdW-DF2. Other residues, or fragments that don't reach bare C, can still shut the face, so that is no sign of stability either. Near or below the simulated amounts of O*, DFT's layers rebuild the face or react, so their saturation is unsure, and a real face may go on reacting.", "rev-vdW-DF2": 0.0, "r²SCAN+rVV10": 0.0, "optB88-vdW": 0.0, "RPBE": 0.0}, {"member": "SiCl4 and then H2", "note": "The precursor's carbon has no sink in the model's main runs, so any that stays shuts the face, and limits the growth by assumption. A lack of deposition by the precursor alone, or a window's upper end, is therefore no sign that it's stable. In the other limit, if its carbon can also become graphite with no barrier, which may be too easy, the precursor alone still stops up to 650 °C in rev-vdW-DF2. Other residues, or fragments that don't reach bare C, can still shut the face, so that is no sign of stability either. Near or below the simulated amounts of O*, DFT's layers rebuild the face or react, so their saturation is unsure, and a real face may go on reacting.", "rev-vdW-DF2": 0.0, "r²SCAN+rVV10": 0.0, "optB88-vdW": 0.0, "RPBE": 0.0}, {"member": "SiH2Cl2", "note": "The precursor's carbon has no sink in the model's main runs, so any that stays shuts the face, and limits the growth by assumption. A lack of deposition by the precursor alone, or a window's upper end, is therefore no sign that it's stable. In the other limit, if its carbon can also become graphite with no barrier, which may be too easy, the precursor alone still stops up to 650 °C in rev-vdW-DF2. Other residues, or fragments that don't reach bare C, can still shut the face, so that is no sign of stability either. Near or below the simulated amounts of Cl* and O*, DFT's layers rebuild the face or react, so their saturation is unsure, and a real face may go on reacting.", "rev-vdW-DF2": 0.0, "r²SCAN+rVV10": 0.0, "optB88-vdW": 0.0, "RPBE": 0.0}, {"member": "SiH2I2", "note": "The precursor's carbon has no sink in the model's main runs, so any that stays shuts the face, and limits the growth by assumption. A lack of deposition by the precursor alone, or a window's upper end, is therefore no sign that it's stable. In the other limit, if its carbon can also become graphite with no barrier, which may be too easy, the precursor alone still stops up to 650 °C in rev-vdW-DF2. Other residues, or fragments that don't reach bare C, can still shut the face, so that is no sign of stability either. Near or below the simulated amounts of O*, DFT's layers rebuild the face or react, so their saturation is unsure, and a real face may go on reacting.", "rev-vdW-DF2": 0.0, "r²SCAN+rVV10": 0.0, "optB88-vdW": 0.0, "RPBE": 0.0}, {"member": "SiH3CH3", "note": "The precursor's carbon has no sink in the model's main runs, so any that stays shuts the face, and limits the growth by assumption. A lack of deposition by the precursor alone, or a window's upper end, is therefore no sign that it's stable. In the other limit, if its carbon can also become graphite with no barrier, which may be too easy, the precursor alone still stops up to 650 °C in rev-vdW-DF2. Other residues, or fragments that don't reach bare C, can still shut the face, so that is no sign of stability either. Near or below the simulated amounts of O*, DFT's layers rebuild the face or react, so their saturation is unsure, and a real face may go on reacting.", "rev-vdW-DF2": 0.0, "r²SCAN+rVV10": 0.0, "optB88-vdW": 0.0, "RPBE": 0.0}, {"member": "SiH3Cl", "note": "The precursor's carbon has no sink in the model's main runs, so any that stays shuts the face, and limits the growth by assumption. A lack of deposition by the precursor alone, or a window's upper end, is therefore no sign that it's stable. In the other limit, if its carbon can also become graphite with no barrier, which may be too easy, the precursor alone still stops up to 650 °C in rev-vdW-DF2. Other residues, or fragments that don't reach bare C, can still shut the face, so that is no sign of stability either. Near or below the simulated amounts of Cl* and O*, DFT's layers rebuild the face or react, so their saturation is unsure, and a real face may go on reacting.", "rev-vdW-DF2": 0.0, "r²SCAN+rVV10": 0.0, "optB88-vdW": 0.0, "RPBE": 0.0}, {"member": "SiH3N(CH3)2", "note": "The precursor's carbon has no sink in the model's main runs, so any that stays shuts the face, and limits the growth by assumption. A lack of deposition by the precursor alone, or a window's upper end, is therefore no sign that it's stable. In the other limit, if its carbon can also become graphite with no barrier, which may be too easy, the precursor alone still stops up to 650 °C in rev-vdW-DF2. Other residues, or fragments that don't reach bare C, can still shut the face, so that is no sign of stability either. Near or below the simulated amounts of O*, DFT's layers rebuild the face or react, so their saturation is unsure, and a real face may go on reacting.", "rev-vdW-DF2": 0.0, "r²SCAN+rVV10": 0.0, "optB88-vdW": 0.0, "RPBE": 0.0}, {"member": "SiH4", "note": "The precursor's carbon has no sink in the model's main runs, so any that stays shuts the face, and limits the growth by assumption. A lack of deposition by the precursor alone, or a window's upper end, is therefore no sign that it's stable. In the other limit, if its carbon can also become graphite with no barrier, which may be too easy, the precursor alone still stops up to 650 °C in rev-vdW-DF2. Other residues, or fragments that don't reach bare C, can still shut the face, so that is no sign of stability either. Near or below the simulated amounts of O*, DFT's layers rebuild the face or react, so their saturation is unsure, and a real face may go on reacting.", "rev-vdW-DF2": 0.0, "r²SCAN+rVV10": 0.0, "optB88-vdW": 0.0, "RPBE": 0.0}, {"member": "SiH4 and then H2", "note": "The precursor's carbon has no sink in the model's main runs, so any that stays shuts the face, and limits the growth by assumption. A lack of deposition by the precursor alone, or a window's upper end, is therefore no sign that it's stable. In the other limit, if its carbon can also become graphite with no barrier, which may be too easy, the precursor alone still stops up to 650 °C in rev-vdW-DF2. Other residues, or fragments that don't reach bare C, can still shut the face, so that is no sign of stability either. Near or below the simulated amounts of O*, DFT's layers rebuild the face or react, so their saturation is unsure, and a real face may go on reacting.", "rev-vdW-DF2": 0.0, "r²SCAN+rVV10": 0.0, "optB88-vdW": 0.0, "RPBE": 0.0}, {"member": "SiHCl3 and then H2", "note": "The precursor's carbon has no sink in the model's main runs, so any that stays shuts the face, and limits the growth by assumption. A lack of deposition by the precursor alone, or a window's upper end, is therefore no sign that it's stable. In the other limit, if its carbon can also become graphite with no barrier, which may be too easy, the precursor alone still stops up to 650 °C in rev-vdW-DF2. Other residues, or fragments that don't reach bare C, can still shut the face, so that is no sign of stability either. Near or below the simulated amounts of Cl* and O*, DFT's layers rebuild the face or react, so their saturation is unsure, and a real face may go on reacting.", "rev-vdW-DF2": 0.0, "r²SCAN+rVV10": 0.0, "optB88-vdW": 0.0, "RPBE": 0.0}], "agreement": {"margin": 25.0, "all methods but RPBE": {"on_each_member's_sign": {"agree": 0, "disagree": 0, "too_close_to_tell": 12}, "on_each_pair's_order": {"agree": 0, "disagree": 0, "too_close_to_tell": 66}}, "all methods": {"on_each_member's_sign": {"agree": 0, "disagree": 0, "too_close_to_tell": 12}, "on_each_pair's_order": {"agree": 0, "disagree": 0, "too_close_to_tell": 66}}, "r²SCAN+rVV10 against rev-vdW-DF2": {"on_each_member's_sign": {"agree": 0, "disagree": 0, "too_close_to_tell": 12}, "on_each_pair's_order": {"agree": 0, "disagree": 0, "too_close_to_tell": 66}, "mean_difference": 0.0, "mean_absolute_difference_as_percent_of_the_mean_size": null, "mean_absolute_difference_in_changes_between_members_as_percent_of_their_mean_size": null}, "optB88-vdW against rev-vdW-DF2": {"on_each_member's_sign": {"agree": 0, "disagree": 0, "too_close_to_tell": 12}, "on_each_pair's_order": {"agree": 0, "disagree": 0, "too_close_to_tell": 66}, "mean_difference": 0.0, "mean_absolute_difference_as_percent_of_the_mean_size": null, "mean_absolute_difference_in_changes_between_members_as_percent_of_their_mean_size": null}, "RPBE against rev-vdW-DF2": {"on_each_member's_sign": {"agree": 0, "disagree": 0, "too_close_to_tell": 12}, "on_each_pair's_order": {"agree": 0, "disagree": 0, "too_close_to_tell": 66}, "mean_difference": 0.0, "mean_absolute_difference_as_percent_of_the_mean_size": null, "mean_absolute_difference_in_changes_between_members_as_percent_of_their_mean_size": null}}}]}